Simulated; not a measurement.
{"material": "Pm-3m NdB₆(111) on F-43m ZnSe(110)", "family": "metals on semiconductors and insulators", "design": {"substrate": "ZnSe", "film": "NdB6", "fit": 1}, "method": "One abrupt interface between two stoichiometric slabs in vacuum, at 0 K, with the film strained to the substrate. Indices are on the axes of each space group's standard setting. Each crystal was relaxed beforehand in r²SCAN+rVV10 in VASP. The learned potential PET-MAD ranked its faces and endings, and with D3 chose the arrangement, and but for magnetic metals and some other magnets set the film's thinning and inner displacements and each slab's far face, which DFT holds as they are. r²SCAN+rVV10 in our DFT code (PAW, 480 eV, dipole correction) relaxed up to 6 Å on each side of the interface, and the same atoms of each slab alone, for up to three pairs of endings. The values are those of the pair with the highest work of separation less the cost of its two cuts, which is the potential's less what the bare slabs gain in DFT. Band edges are those of the unstrained bulk crystals in HSE06, plus any spin–orbit shift from r²SCAN in VASP, lined up by the atoms' potentials in each slab's middle, and followed to the interface along any field there.", "check_against_measurements": {"summary": "The barriers were compared with published measurements on 249 pairs, whatever face was measured and with a pair's two barriers related by its measured gap, and were 0.45 eV off for electrons and 0.53 for holes (root mean square), with the largest misses on wide gaps. Their differences between two substrates under one metal beat predicting none, though for electrons only narrowly without the gaps of over 5 eV, but those between two metals on one substrate didn't: they were 0.44 eV off against 0.38, though 70% of those measured at 0.2 eV or more had the right sign. The works were compared with those of 62 pairs, mostly from liquid drops on ceramics or glass and then raised by 28% (the median by which the solid metals' calculated surface energies exceed their liquids' measured surface tensions), and were 0.76 J/m² too high on average, most of all on nitrides, SiC and diamond, and their differences were worse than predicting none (1.04 against 0.54 J/m²). The dipole is unchecked. Where two metals' barriers were calculated to differ by 0.65 eV or more, the measured difference was typically a third of that, so a ranking of metals is the calculation's, and may not hold in real contacts. The 25 electron barriers that were calculated at 0.6 eV or less, with 1.5 eV or more for holes, were 0.5 eV too low on average. About a fifth of the library was added after this comparison: most of its magnets, ordered alloys and semimetals, every crystal of over 24 atoms, and those with Pr, Nd or a noble gas. Eleven electron barriers with those metals, seven of them Cr's, were then 0.77 eV off, or 0.43 without Cr on BN, which was 2.2 eV too low. Three more were stopped unfinished.", "properties": {"electron barrier": {"bar": "missed, with an error in a change of substrate of 0.63 eV, against a bar of 0.40 and 1.31 for predicting no change", "least_change_taken_as_resolved": "0.65 eV"}, "hole barrier": {"bar": "missed, with an error in a change of substrate of 0.80 eV, against a bar of 0.40 and 1.71 for predicting no change", "least_change_taken_as_resolved": "0.8 eV"}}, "failed": {"a barrier's change between two metals on one substrate": "an error of 0.44 eV, against a bar of 0.40 and 0.38 for predicting no change", "work of separation": "an error in a change of 1.04 J/m², against a bar of 0.45 and 0.54 for predicting no change"}}, "known_limit": "Against measurements of liquid metals on crystals with a gap, this method's works of separation did worse than predicting no change. They are those of ideal, clean faces, and can be many times the measured ones, above all on diamond, SiC and nitrides. Our DFT code often warns that a k-mesh, which is shifted off Γ, lacks the crystal's symmetry. For 107 bulk crystals with that warning, the HSE06 gaps were within 0.1 eV of VASP's. Its effect on the slabs is untested.", "warnings": ["The 4f electrons of Nd are held in the core, as for a trivalent atom, by pslibrary's PAW files with an added f projector that was set by agreement with VASP.", "Nothing tests how far the two crystals would react in time, or whether this interface could be grown. Other faces, endings or oxygen contents can give very different values."], "caution": "Some of these results are doubtful; see the notes after them.", "substrate": {"formula": "ZnSe", "space_group": "F-43m", "lattice_lengths_A": [5.645, 5.645, 5.645], "face": "(110)", "cells_in_the_ending": 1, "outer_planes_before_relaxing": "ZnSe, ZnSe at 2.0 Å", "on_the_relaxed_bare_face": "each element's outermost atom lies at a depth of 0.0 Å for Se and 0.6 Å for Zn", "hse06_gap_eV": 2.34, "r2scan_rvv10_gap_without_spin_orbit_coupling_eV": 1.87, "spin_orbit_coupling_included": true, "bare_ionisation_energy_eV": 6.18, "bare_electron_affinity_eV": 3.83}, "film": {"formula": "NdB6", "space_group": "Pm-3m", "lattice_lengths_A": [4.124, 4.124, 4.124], "face": "(111)", "cells_in_the_ending": 1, "outer_planes_before_relaxing": "B₃, Nd at 0.5 Å, B₃ at 1.0 Å, B₃ at 2.4 Å", "on_the_relaxed_bare_face": "each element's outermost atom lies at a depth of 0.0 Å for B and 0.6 Å for Nd", "note": "The lattice lengths are the unstrained crystal's, and the bare levels the strained film's.", "bare_work_function_eV": 4.19}, "fit": "4 cells of NdB₆(111) on 5 of ZnSe(110), with [10-1] along [001], in 112.7 Å² and 240 atoms; the film is strained by −1.2% and −3.2% in the plane and +1.7% along its normal", "values": {"electron_barrier_eV": 0.81, "hole_barrier_eV": 1.53, "work_of_separation_J_per_m2": 0.5, "shortest_distance_across_A": 2.15, "interface_dipole_eV": -0.45}, "standard_errors": {}, "definitions": {"electron_barrier_eV": "The substrate's conduction edge less the Fermi level.", "hole_barrier_eV": "The Fermi level less the substrate's valence edge.", "work_of_separation_J_per_m2": "The energy to part the interface into two relaxed slabs, with the film still strained.", "shortest_distance_across_A": "The shortest distance between an atom of the substrate and one of the film.", "interface_dipole_eV": "How far joining raises the film's levels against the substrate's, from where a common vacuum level puts them."}, "search": ["the learned potential PET-MAD, with D3's dispersion, relaxed 32 placings, and has a work of separation of 0.51 J/m² for this one", "ZnSe ends, before relaxing and in one cell of its face, in ZnSe, ZnSe at 2.0 Å", "NdB₆ ends, before relaxing and in one cell of its face, in B₃, Nd at 0.5 Å, B₃ at 1.0 Å, B₃ at 2.4 Å", "the potential has no spin, and was given La in place of Nd"], "other_endings": [], "bonding": "shortest distance across 2.15 Å (B–Se, the film's atom first); contacts within 1.17 times their covalent radii and 0.7 Å of both atoms' shortest: B–Se 2.7 per nm² at 2.15–2.24 Å, B–Zn 6.2 per nm² at 2.17–2.40 Å, Nd–Se 1.8 per nm² at 2.92–3.18 Å", "structure": {"cell_A": [[0.0, 5.645, 0.0], [-19.957, 0.0, 0.0], [0.0, 0.0, 44.8]], "symbols": "Zn Se Zn Se Zn Se Zn Se Zn Se Zn Se Zn Se Zn Se Zn Se Zn Se Zn Se Zn Se Zn Se Zn Se Zn Se Zn Se Zn Se Zn Se Zn Se Zn Se Zn Se Zn Se Zn Se Zn Se Zn Se Zn Se Zn Se Zn Se Zn Se Zn Se Zn Se Zn Se Zn Se Zn Se Zn Se Zn Se Zn Se Zn Se Zn Se Zn Se Zn Se Zn Se Zn Se Zn Se Zn Se Zn Se Zn Se Zn Se Zn Se Zn Se B B B Nd B B B B B B Nd B B B B B B Nd B B B B B B Nd B B B B B B Nd B B B B B B Nd B B B B B B Nd B B B B B B Nd B B B B B B Nd B B B B B B Nd B B B B B B Nd B B B B B B Nd B B B B B B Nd B B B B B B Nd B B B B B B Nd B B B B B B Nd B B B B B B Nd B B B B B B Nd B B B B B B Nd B B B B B B Nd B B B", "substrate_atoms": 100, "positions_from_the_learned_potential_A": [[-13.97, 3.24, 7.64], [-11.98, 4.36, 7.01], [-15.96, 5.63, 9.08], [-13.97, 1.41, 9.18], [-13.97, 2.83, 11.18], [-15.97, 4.25, 11.14], [-15.97, 0.0, 13.15], [-13.97, 1.41, 13.15], [-13.97, 2.82, 15.15], [-15.97, 4.23, 15.15], [-15.97, 0.0, 17.14], [-13.97, 1.41, 17.14], [-13.97, 2.82, 19.14], [-15.97, 4.23, 19.14], [-15.95, 5.64, 21.12], [-13.99, 1.4, 21.11], [-14.03, 2.77, 23.1], [-15.93, 4.34, 23.2], [-16.07, 0.15, 25.23], [-13.9, 1.36, 25.09], [-9.98, 3.24, 7.64], [-7.99, 4.36, 7.01], [-11.97, 5.63, 9.08], [-9.98, 1.41, 9.18], [-9.98, 2.83, 11.18], [-11.97, 4.25, 11.14], [-11.97, 0.0, 13.15], [-9.98, 1.41, 13.15], [-9.98, 2.82, 15.15], [-11.97, 4.23, 15.15], [-11.97, 0.0, 17.14], [-9.98, 1.41, 17.14], [-9.98, 2.82, 19.14], [-11.97, 4.23, 19.14], [-11.96, 0.02, 21.11], [-9.95, 1.37, 21.11], [-10.04, 2.7, 23.16], [-12.03, 4.1, 22.99], [-12.32, 5.0, 25.16], [-10.26, 1.09, 24.97], [-5.99, 3.24, 7.64], [-3.99, 4.36, 7.01], [-7.98, 5.63, 9.08], [-5.99, 1.41, 9.18], [-5.99, 2.83, 11.18], [-7.98, 4.25, 11.14], [-7.98, 0.0, 13.15], [-5.99, 1.41, 13.15], [-5.99, 2.82, 15.15], [-7.98, 4.23, 15.15], [-7.98, 0.0, 17.14], [-5.99, 1.41, 17.14], [-5.99, 2.82, 19.14], [-7.98, 4.23, 19.14], [-7.99, 5.55, 21.2], [-6.01, 1.35, 21.1], [-5.96, 2.78, 23.06], [-8.01, 4.12, 23.24], [-8.0, 0.13, 25.08], [-5.86, 1.39, 25.03], [-2.0, 3.24, 7.64], [-0.0, 4.36, 7.01], [-3.99, 5.63, 9.08], [-2.0, 1.41, 9.18], [-1.99, 2.83, 11.18], [-3.99, 4.25, 11.14], [-3.99, 0.0, 13.15], [-2.0, 1.41, 13.15], [-2.0, 2.82, 15.15], [-3.99, 4.23, 15.15], [-3.99, 0.0, 17.14], [-2.0, 1.41, 17.14], [-2.0, 2.82, 19.14], [-3.99, 4.23, 19.14], [-3.98, 5.63, 21.15], [-2.0, 1.45, 21.13], [-1.94, 2.88, 23.12], [-3.97, 4.19, 23.13], [-3.89, 5.41, 25.27], [-1.83, 1.24, 24.92], [-17.97, 3.24, 7.64], [-15.97, 4.36, 7.01], [-19.96, 5.63, 9.08], [-17.96, 1.41, 9.18], [-17.96, 2.83, 11.18], [-19.96, 4.25, 11.14], [0.0, 0.0, 13.15], [-17.96, 1.41, 13.15], [-17.96, 2.82, 15.15], [0.0, 4.23, 15.15], [0.0, 0.0, 17.14], [-17.96, 1.41, 17.14], [-17.96, 2.82, 19.14], [0.0, 4.23, 19.14], [-0.03, 0.05, 21.1], [-17.95, 1.41, 21.12], [-17.97, 3.07, 22.85], [-19.92, 4.37, 23.15], [-19.58, 0.11, 25.16], [-17.76, 1.98, 25.07], [-1.01, 5.26, 37.78], [-17.36, 3.24, 37.78], [-1.01, 1.21, 37.79], [-18.09, 0.41, 37.35], [-0.28, 4.08, 36.98], [-18.77, 3.24, 36.98], [-0.28, 2.39, 36.98], [-19.25, 2.39, 35.51], [-0.78, 3.24, 35.5], [-19.25, 4.09, 35.5], [-16.41, 3.24, 34.98], [-18.58, 1.28, 34.49], [-17.07, 0.42, 34.5], [-18.58, 5.2, 34.49], [-17.57, 5.2, 33.05], [-19.07, 0.42, 33.05], [-17.57, 1.28, 33.05], [-19.73, 3.24, 32.52], [-16.91, 4.1, 32.0], [-0.42, 0.41, 32.02], [-16.9, 2.38, 32.0], [-0.91, 5.19, 30.59], [-17.39, 3.24, 30.54], [-0.91, 1.27, 30.57], [-18.02, 0.39, 29.9], [-0.25, 4.08, 29.55], [-18.7, 3.22, 29.5], [-0.23, 2.36, 29.52], [-19.23, 2.38, 28.02], [-0.76, 3.24, 28.08], [-19.24, 4.1, 28.06], [-1.51, 0.45, 27.71], [-18.52, 1.28, 26.97], [-17.09, 0.26, 27.22], [-18.56, 5.23, 27.09], [-15.98, 2.44, 37.78], [-12.38, 0.42, 37.78], [-15.98, 4.03, 37.79], [-13.1, 3.23, 37.35], [-15.25, 1.25, 36.98], [-13.78, 0.42, 36.98], [-15.25, 5.21, 36.98], [-14.26, 5.21, 35.51], [-15.75, 0.41, 35.5], [-14.26, 1.27, 35.5], [-11.42, 0.41, 34.98], [-13.59, 4.1, 34.49], [-12.08, 3.24, 34.5], [-13.59, 2.38, 34.49], [-12.58, 2.38, 33.05], [-14.08, 3.24, 33.05], [-12.58, 4.1, 33.05], [-14.74, 0.42, 32.52], [-11.93, 1.28, 32.03], [-15.4, 3.24, 32.01], [-11.92, 5.2, 32.02], [-15.89, 2.38, 30.57], [-12.42, 0.43, 30.59], [-15.88, 4.11, 30.57], [-13.06, 3.28, 29.98], [-15.21, 1.29, 29.54], [-13.71, 0.44, 29.54], [-15.19, 5.21, 29.55], [-14.22, 5.22, 28.07], [-15.72, 0.42, 28.09], [-14.21, 1.31, 28.08], [-16.38, 3.24, 27.56], [-13.49, 4.08, 27.12], [-12.11, 3.28, 27.17], [-13.56, 2.35, 26.92], [-10.99, 5.26, 37.78], [-7.39, 3.24, 37.78], [-10.99, 1.21, 37.79], [-8.11, 0.41, 37.35], [-10.26, 4.08, 36.98], [-8.79, 3.24, 36.98], [-10.26, 2.39, 36.98], [-9.27, 2.39, 35.51], [-10.76, 3.24, 35.5], [-9.27, 4.09, 35.5], [-6.43, 3.24, 34.98], [-8.6, 1.28, 34.49], [-7.09, 0.42, 34.5], [-8.6, 5.2, 34.49], [-7.59, 5.2, 33.05], [-9.1, 0.42, 33.05], [-7.59, 1.28, 33.05], [-9.75, 3.24, 32.52], [-6.92, 4.1, 32.03], [-10.42, 0.42, 32.04], [-6.93, 2.38, 32.04], [-10.91, 5.22, 30.6], [-7.44, 3.24, 30.6], [-10.92, 1.29, 30.62], [-8.07, 0.39, 30.11], [-10.25, 4.11, 29.58], [-8.77, 3.24, 29.62], [-10.27, 2.41, 29.61], [-9.25, 2.37, 28.19], [-10.75, 3.23, 28.11], [-9.26, 4.05, 28.13], [-11.33, 0.47, 27.76], [-8.52, 1.18, 27.43], [-7.12, 0.39, 27.32], [-8.49, 5.22, 27.35], [-6.0, 2.44, 37.78], [-2.4, 0.42, 37.78], [-6.0, 4.03, 37.79], [-3.13, 3.23, 37.35], [-5.27, 1.25, 36.98], [-3.8, 0.42, 36.98], [-5.27, 5.21, 36.98], [-4.28, 5.21, 35.51], [-5.77, 0.41, 35.5], [-4.28, 1.27, 35.5], [-1.44, 0.41, 34.98], [-3.61, 4.1, 34.49], [-2.1, 3.24, 34.5], [-3.61, 2.38, 34.49], [-2.6, 2.38, 33.05], [-4.11, 3.24, 33.05], [-2.6, 4.1, 33.05], [-4.76, 0.42, 32.52], [-1.92, 1.28, 32.02], [-5.42, 3.24, 32.04], [-1.92, 5.2, 32.03], [-5.93, 2.37, 30.61], [-2.42, 0.42, 30.59], [-5.92, 4.09, 30.59], [-3.09, 3.27, 30.07], [-5.26, 1.26, 29.62], [-3.76, 0.41, 29.6], [-5.24, 5.19, 29.58], [-4.25, 5.25, 28.11], [-5.73, 0.42, 28.16], [-4.27, 1.32, 28.18], [-6.4, 3.19, 27.56], [-3.57, 4.13, 27.08], [-2.19, 3.31, 27.35], [-3.61, 2.54, 27.4]], "relaxed_positions_A": [[-13.97, 3.24, 7.64], [-11.98, 4.36, 7.01], [-15.96, 5.63, 9.08], [-13.97, 1.41, 9.18], [-13.97, 2.83, 11.18], [-15.97, 4.25, 11.14], [-15.97, 0.0, 13.15], [-13.97, 1.41, 13.15], [-13.97, 2.82, 15.15], [-15.97, 4.23, 15.15], [-15.97, 0.0, 17.14], [-13.97, 1.41, 17.14], [-13.97, 2.82, 19.14], [-15.97, 4.23, 19.14], [-15.91, 5.65, 21.13], [-13.93, 1.39, 21.1], [-13.94, 2.76, 23.08], [-15.87, 4.33, 23.18], [-16.12, 0.17, 25.21], [-13.9, 1.29, 25.06], [-9.98, 3.24, 7.64], [-7.99, 4.36, 7.01], [-11.97, 5.63, 9.08], [-9.98, 1.41, 9.18], [-9.98, 2.83, 11.18], [-11.97, 4.25, 11.14], [-11.97, 0.0, 13.15], [-9.98, 1.41, 13.15], [-9.98, 2.82, 15.15], [-11.97, 4.23, 15.15], [-11.97, 0.0, 17.14], [-9.98, 1.41, 17.14], [-9.98, 2.82, 19.14], [-11.97, 4.23, 19.14], [-11.91, -0.01, 21.16], [-9.94, 1.41, 21.18], [-9.88, 2.71, 23.31], [-11.91, 4.11, 23.12], [-12.77, 4.72, 25.26], [-9.87, 1.16, 25.19], [-5.99, 3.24, 7.64], [-3.99, 4.36, 7.01], [-7.98, 5.63, 9.08], [-5.99, 1.41, 9.18], [-5.99, 2.83, 11.18], [-7.98, 4.25, 11.14], [-7.98, 0.0, 13.15], [-5.99, 1.41, 13.15], [-5.99, 2.82, 15.15], [-7.98, 4.23, 15.15], [-7.98, 0.0, 17.14], [-5.99, 1.41, 17.14], [-5.99, 2.82, 19.14], [-7.98, 4.23, 19.14], [-7.98, 5.6, 21.18], [-5.96, 1.35, 21.06], [-5.85, 2.76, 23.01], [-7.88, 4.12, 23.14], [-7.69, -0.08, 25.08], [-5.76, 1.44, 25.0], [-2.0, 3.24, 7.64], [-0.0, 4.36, 7.01], [-3.99, 5.63, 9.08], [-2.0, 1.41, 9.18], [-1.99, 2.83, 11.18], [-3.99, 4.25, 11.14], [-3.99, 0.0, 13.15], [-2.0, 1.41, 13.15], [-2.0, 2.82, 15.15], [-3.99, 4.23, 15.15], [-3.99, 0.0, 17.14], [-2.0, 1.41, 17.14], [-2.0, 2.82, 19.14], [-3.99, 4.23, 19.14], [-3.93, 5.65, 21.13], [-1.96, 1.47, 21.13], [-1.89, 2.91, 23.12], [-3.91, 4.23, 23.11], [-3.83, 5.51, 25.21], [-1.81, 1.34, 24.98], [-17.97, 3.24, 7.64], [-15.97, 4.36, 7.01], [-19.96, 5.63, 9.08], [-17.96, 1.41, 9.18], [-17.96, 2.83, 11.18], [-19.96, 4.25, 11.14], [0.0, 0.0, 13.15], [-17.96, 1.41, 13.15], [-17.96, 2.82, 15.15], [0.0, 4.23, 15.15], [0.0, 0.0, 17.14], [-17.96, 1.41, 17.14], [-17.96, 2.82, 19.14], [0.0, 4.23, 19.14], [0.0, 0.07, 21.09], [-17.91, 1.42, 21.11], [-17.93, 3.09, 22.86], [-19.89, 4.42, 23.16], [-19.6, 0.18, 25.17], [-17.78, 2.02, 25.04], [-1.09, 5.22, 37.75], [-17.44, 3.2, 37.75], [-1.09, 1.17, 37.75], [-18.17, 0.37, 37.31], [-0.36, 4.04, 36.94], [-18.85, 3.2, 36.95], [-0.36, 2.35, 36.94], [-19.33, 2.35, 35.47], [-0.86, 3.2, 35.46], [-19.33, 4.05, 35.47], [-16.49, 3.2, 34.95], [-18.66, 1.24, 34.45], [-17.15, 0.38, 34.46], [-18.66, 5.16, 34.45], [-17.65, 5.16, 33.01], [-19.15, 0.38, 33.01], [-17.65, 1.24, 33.01], [-19.81, 3.2, 32.48], [-16.99, 4.07, 31.99], [-0.49, 0.38, 31.99], [-16.99, 2.34, 31.99], [-0.99, 5.14, 30.56], [-17.46, 3.2, 30.53], [-0.98, 1.24, 30.55], [-18.08, 0.34, 29.9], [-0.32, 4.05, 29.51], [-18.76, 3.19, 29.5], [-0.3, 2.31, 29.51], [-19.28, 2.32, 28.03], [-0.83, 3.2, 28.07], [-19.29, 4.07, 28.05], [-1.58, 0.44, 27.75], [-18.52, 1.24, 27.0], [-17.14, 0.23, 27.23], [-18.62, 5.18, 27.07], [-16.06, 2.4, 37.75], [-12.46, 0.38, 37.75], [-16.06, 3.99, 37.75], [-13.18, 3.2, 37.31], [-15.33, 1.22, 36.94], [-13.86, 0.38, 36.95], [-15.33, 5.18, 36.94], [-14.34, 5.17, 35.47], [-15.83, 0.38, 35.46], [-14.34, 1.23, 35.47], [-11.5, 0.38, 34.95], [-13.67, 4.06, 34.45], [-12.16, 3.2, 34.46], [-13.67, 2.34, 34.45], [-12.66, 2.34, 33.01], [-14.16, 3.2, 33.01], [-12.66, 4.06, 33.01], [-14.82, 0.38, 32.48], [-11.99, 1.24, 32.01], [-15.47, 3.2, 32.01], [-11.99, 5.16, 32.0], [-15.95, 2.33, 30.57], [-12.48, 0.39, 30.58], [-15.95, 4.07, 30.58], [-13.13, 3.25, 30.02], [-15.28, 1.25, 29.55], [-13.77, 0.4, 29.55], [-15.25, 5.15, 29.57], [-14.29, 5.14, 28.11], [-15.8, 0.36, 28.15], [-14.28, 1.24, 28.1], [-16.45, 3.18, 27.61], [-13.62, 3.99, 27.12], [-12.21, 3.18, 27.22], [-13.63, 2.29, 26.95], [-11.07, 5.22, 37.75], [-7.47, 3.2, 37.75], [-11.07, 1.17, 37.75], [-8.19, 0.37, 37.31], [-10.34, 4.04, 36.94], [-8.87, 3.2, 36.95], [-10.34, 2.35, 36.94], [-9.35, 2.35, 35.47], [-10.84, 3.2, 35.46], [-9.35, 4.05, 35.47], [-6.51, 3.2, 34.95], [-8.68, 1.24, 34.45], [-7.17, 0.38, 34.46], [-8.68, 5.16, 34.45], [-7.67, 5.16, 33.01], [-9.18, 0.38, 33.01], [-7.67, 1.24, 33.01], [-9.83, 3.2, 32.48], [-7.0, 4.07, 32.0], [-10.48, 0.38, 32.02], [-7.0, 2.34, 32.01], [-10.97, 5.17, 30.58], [-7.51, 3.19, 30.57], [-10.99, 1.26, 30.6], [-8.15, 0.34, 30.03], [-10.3, 4.08, 29.56], [-8.82, 3.16, 29.57], [-10.35, 2.35, 29.58], [-9.33, 2.31, 28.15], [-10.84, 3.19, 28.13], [-9.32, 4.02, 28.1], [-11.44, 0.45, 27.74], [-8.72, 1.2, 27.11], [-7.23, 0.41, 27.26], [-8.54, 5.15, 27.29], [-6.08, 2.4, 37.75], [-2.48, 0.38, 37.75], [-6.08, 3.99, 37.75], [-3.2, 3.2, 37.31], [-5.35, 1.22, 36.94], [-3.88, 0.38, 36.95], [-5.35, 5.18, 36.94], [-4.36, 5.17, 35.47], [-5.85, 0.38, 35.46], [-4.36, 1.23, 35.47], [-1.52, 0.38, 34.95], [-3.69, 4.06, 34.45], [-2.18, 3.2, 34.46], [-3.69, 2.34, 34.45], [-2.68, 2.34, 33.01], [-4.19, 3.2, 33.01], [-2.68, 4.06, 33.01], [-4.84, 0.38, 32.48], [-2.0, 1.25, 31.99], [-5.49, 3.21, 32.01], [-2.0, 5.15, 31.99], [-6.0, 2.32, 30.6], [-2.51, 0.38, 30.56], [-5.99, 4.05, 30.56], [-3.18, 3.23, 30.09], [-5.35, 1.23, 29.59], [-3.83, 0.38, 29.56], [-5.31, 5.14, 29.53], [-4.35, 5.25, 28.04], [-5.85, 0.43, 28.14], [-4.36, 1.33, 28.17], [-6.5, 3.15, 27.58], [-3.62, 4.14, 27.03], [-2.25, 3.29, 27.25], [-3.72, 2.56, 27.34]], "largest_force_eV_per_A": 0.063}, "notes_on_the_results": {"warnings": ["The joined cell has rearranged, moving an atom of Zn in ZnSe by 1.2 Å, and another search could end elsewhere."]}, "run_times": ["structure search with the learned potential PET-MAD and D3 (240 atoms): 425 s on 16 vCPUs (Intel Xeon).", "r²SCAN+rVV10 potentials and edges of a bulk crystal in our DFT code (2 atoms): 5 s on 16 vCPUs (Intel Xeon).", "HSE06 band edges of a bulk crystal in our DFT code (2 atoms): 6 s on 16 vCPUs (AMD EPYC).", "r²SCAN+rVV10 relaxation of a slab in our DFT code, 3 runs (100 to 240 atoms): 132 to 2,287 s each on 16 vCPUs (AMD EPYC, Intel Xeon).", "r²SCAN+rVV10 single point of a slab in our DFT code (240 atoms): 312 s on 60 vCPUs (Intel Xeon).", "r²SCAN+rVV10 single point of a slab in our DFT code, 2 runs (100 to 140 atoms): 82 to 314 s each on 16 vCPUs (AMD EPYC, Intel Xeon)."]}